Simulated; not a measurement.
{"formula": "Y4Pd12Si", "space_group": "Im-3m", "property": "orbital make-up of the electronic states", "method": {"name": "r²SCAN, with Löwdin's projections of the states", "program": "our DFT code", "known_error": "In our tests on 61 crystals, our DFT code and VASP agreed within 0.05 eV on a centre and 1 point on a share nine times in ten, but another choice of orbitals often changes a share by 10 to 60% of itself, and typically moves a centre by 0.1 eV, or by 0.3 for an early metal's d and 0.7 for a metal's p."}, "notes": ["Our DFT code projects the states on free atoms' orbitals, made orthogonal by Löwdin's method, and our own script averages over energy, so counts and shares are approximate.", "A shell's centre is the mean energy of the middle 80% of its filled states, over all its element's atoms, and its marks are the means around their 10% and 90% points. Its count includes its share of the bonds, so a formally empty shell has one too.", "Energies are from the Fermi level, and states are counted down to −12 eV, or −17 for Y 4d and Si 3p. A shell may have gaps between its marks, so its centre is a mean and needn't be a level. Weight in a distant band can pull a mark far out, and the centre too.", "Densities of states are of both spins, and are converged to about 5%, except beside narrow peaks and in dips. Those at the Fermi level are averaged over about 0.1 eV, so beside a steep edge they take in its tail.", "The rest of the states lies in shells that aren't named, such as most elements' outer s, or in no orbital, as between the atoms. Most metals' empty p shells aren't projected on, so their neighbours' counts and shares take in part of that weight.", "The d shell of Y is wide enough to take in part of the neighbours' states, so its weight in the filled states and at the Fermi level can be too high."], "values": {"filled_shells": {"Y 4d": {"electrons_per_atom": 1.9, "centre_eV": -3.38, "lower_mark_eV": -5.2, "upper_mark_eV": -1.1}, "Pd 4d": {"electrons_per_atom": 9.3, "centre_eV": -3.5, "lower_mark_eV": -5.0, "upper_mark_eV": -1.9}, "Si 3p": {"electrons_per_atom": 2.8, "centre_eV": -4.67, "lower_mark_eV": -6.3, "upper_mark_eV": -0.9}}, "states_at_the_fermi_level_per_eV_per_atom": 0.17, "mean_states_per_eV_per_atom_in_ranges_from_the_fermi_level": {"−1.5 to 0 eV": 0.33, "−0.3 to 0 eV": 0.15, "0 to 0.3 eV": 0.22, "0 to 1.5 eV": 0.51}, "shares_at_the_fermi_level_percent": {"Pd 4d": 39, "Si 3p": 17, "Y 4d": 15, "the rest": 30}, "states_at_the_fermi_level_per_eV_per_atom_of_its_element": {"Y 4d": 0.1, "Pd 4d": 0.091, "Si 3p": 0.49}}, "structure": {"cell": {"a": 8.36}, "sites": [["Y", "8c", 0.25, 0.25, 0.25], ["Pd", "12d", 0.25, 0, 0.5], ["Pd", "12e", 0.2781, 0, 0], ["Si", "2a", 0, 0, 0]], "relaxed_in": "r²SCAN", "starting_structure": "a guess, made by putting other elements into another crystal's structure, and relaxing or resizing it with learned potentials"}, "ground_state": {"method": "r²SCAN", "program": "our DFT code", "energy_above_hull_meV_per_atom": 0, "magnetic_order": "none"}, "notes_on_the_results": {"notes": ["Within 1.5 eV of the Fermi level the density of states, per eV and atom and averaged over about 0.1 eV, is highest (1.17) at the lower end of that range. Within 1.5 eV of the Fermi level it is lowest (0.13) at −0.10 eV."]}, "run_times": {"this_property": ["Our DFT code, r²SCAN single point with density of states (17 atoms, 6×6×6 k-mesh, 11×11×11 k-mesh for the density of states): 24 s on 16 vCPUs (Intel Xeon)."]}}